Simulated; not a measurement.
{"property": "nucleation of a metal on a surface: a small cluster, flat against heaped", "metal": "W", "atoms": 3, "substrate": "TiN(111), with a full layer of F in the places of the next N", "series": ["W clusters on TiN(111), with a full layer of F in the places of the next N, by the number of atoms", "Clusters of 3 atoms on TiN(111), with a full layer of F in the places of the next N, by the metal", "Clusters of 3 W atoms, by the substrate"], "slab": "The slab was cut from the bulk crystal, with 7 atomic layers, of which 4 are Ti. The lowest 3 are held at the bulk's places. A held layer of O covers its back. Its cell has 108 atoms. The full, ordered layer is an idealised ending.", "method": "Plane-wave PAW DFT, with a dipole correction, a 3×3 k-mesh and 0.15 eV of Gaussian smearing, from which the energies are extrapolated to none. r²SCAN+rVV10 (cutoff 570 eV) chose the structures. RPBE (510 eV) and PBEsol (510 eV) relaxed those again wherever they give a value, with no wider search. All are on r²SCAN+rVV10's lattice. In the DFT code each final energy had a search for lower electronic states with collinear spins, which doesn't try every magnetic order. There is no spin–orbit, zero-point or thermal term, and no vibrations were calculated. The free atom is in each method's lowest state, which needn't be the real atom's.", "search": "The learned potentials PET-MAD-S v1.6.0 and PET-OMat-S v1.0.0 (with D3) and a third one relaxed 370 random, grown and altered starts, and any that split or came within 4.3 Å of its periodic image was dropped. r²SCAN+rVV10 at 450 eV on a 2×2 k-mesh shifted off Γ began to relax 17 of their low structures, and went on with 8, of which 5 had the full settings. A potential also chose some of the relaxations' steps, but every structure here ends on DFT's own forces (at most 0.06 eV/Å, or 0.08 in the other relaxed methods).", "definitions": "A cluster is heaped if an atom sits on top of others, or stands over 1.2 Å above one and clearly further from the slab, so an upright one counts. Any other is called flat, and can be tilted, puckered or even three-dimensional. Either may be a saddle. One under which a bond of the slab has parted counts apart, as reacted. Reactions, alloying and defects weren't searched for. But for their difference, the energies are of the lower of flat and heaped, and a positive binding is a gain.", "known_errors": "This method missed our own marks against measurements. In r²SCAN+rVV10, dimers' binding on metals had a median error of 47% (0.09 eV; always guessing the measured median gives 34%), too strong in 6 of 14, with the right sign in 10 of 11 changes over 0.1 eV. Lone atoms' binding, nearly all on metals, had a median error of 26% (0.53 eV; always guessing the measured median gives 15%), too strong in 21 of 26, with the right sign in 48 of 62 changes over 0.1 eV. Whether the flat cluster of six is the lower gave the observed wetting in 50 of 59 pairs, and wrongly said 'wets' in 9 and 'does not wet' in 0, while guessing that metals alone are wetted gets 50. No nitride, silica or passivated face was among these. A search of twice the effort from another seed, on 25 random pairs of this sort, ended over 0.1 eV lower for 8 of 129 structures and as much higher for 1 (by at most 1.2 eV, or 11% of that one's binding against free atoms). It found 6 forms that the first hadn't, and missed 3. With a denser mesh (and a metal one layer thicker) or a wider sheet, the binding per atom of 12 clusters of four against free atoms moved by at most 0.09 eV (2%). Heaped less flat moved by at most 0.11 eV (10% of its mean size), but for one case whose new search missed the lowest heap, by 2.0 eV.", "doubts": ["Some of these results are doubtful; see the notes after them."], "energies_eV": {"heaped less flat, for the whole cluster (positive if flat is lower)": {"r²SCAN+rVV10": 0.13, "PBEsol": -0.12}, "binding per atom, against lone adatoms": {"r²SCAN+rVV10": 2.87, "RPBE": 3.1, "PBEsol": 3.85}, "binding of the last atom, against a lone adatom": {"r²SCAN+rVV10": 4.76, "RPBE": 4.89, "PBEsol": 6.08}, "energy per atom over the bulk metal": {"r²SCAN+rVV10": 5.26, "RPBE": 4.52, "PBEsol": 5.22}, "binding per atom, against free atoms": {"r²SCAN+rVV10": 3.1, "RPBE": 3.13, "PBEsol": 3.93}}, "agreement_on_the_sign": {"heaped less flat, for the whole cluster (positive if flat is lower)": "the methods disagree", "binding per atom, against lone adatoms": "all 3 methods agree"}, "changes_of_form": ["In RPBE the flat cluster became heaped."], "reacted_over_the_lowest_intact_in_r²SCAN+rVV10_eV": -5.99, "structures_in_r²SCAN+rVV10": {"surface_cell_ang": [[10.35, 0.0], [-5.17, 8.96]], "flat": {"shape": "planar", "raised_atoms": 0, "distances_between_neighbours_ang": [2.24, 2.24, 2.32], "each_atom's_nearest_in_the_slab_ang": ["F 2.21", "F 2.31", "F 2.21"], "heights_over_the_clean_slab's_highest_atom_but_H_ang": [2.3, 2.36, 2.3], "largest_move_of_a_slab_atom_but_H_ang": 0.33, "bader_charge_e": 0.94, "atoms'_Hirshfeld_moments_muB": [-0.7, 0.4, -0.7], "moment_of_the_cell_muB": -1.0, "work_function_eV": 3.85, "binding_within_the_cluster_lifted_off_and_frozen_eV": 8.15, "binding_of_that_frozen_cluster_to_the_slab_eV": 1.13, "distance_to_its_periodic_image_ang": 8.4, "atoms_from_its_middle_ang": ["W 0.64 -1.16 -0.02", "W -1.28 0.00 0.04", "W 0.64 1.16 -0.02"], "nearest_slab_atoms_ang": ["F 0.98 1.73 -2.13", "F 0.98 -1.72 -2.13", "F -1.98 0.00 -2.16"]}, "heaped": {"shape": "planar", "raised_atoms": 2, "distances_between_neighbours_ang": [2.26, 2.27, 2.28], "each_atom's_nearest_in_the_slab_ang": ["F 4.22", "F 2.31, F 2.31", "F 3.60"], "heights_over_the_clean_slab's_highest_atom_but_H_ang": [4.16, 1.96, 3.54], "largest_move_of_a_slab_atom_but_H_ang": 0.2, "bader_charge_e": 0.67, "atoms'_Hirshfeld_moments_muB": [-0.7, 0.6, -0.6], "moment_of_the_cell_muB": -0.7, "work_function_eV": 3.2, "binding_within_the_cluster_lifted_off_and_frozen_eV": 8.18, "binding_of_that_frozen_cluster_to_the_slab_eV": 0.98, "distance_to_its_periodic_image_ang": 8.2, "atoms_from_its_middle_ang": ["W -0.45 -0.79 0.94", "W -0.19 -0.31 -1.26", "W 0.64 1.10 0.32"], "nearest_slab_atoms_ang": ["F 0.82 -1.37 -3.05", "F -1.61 0.03 -3.05", "F 0.87 1.53 -3.24"]}, "reacted": {"shape": "planar", "distances_between_neighbours_ang": [2.47, 2.47, 2.47], "each_atom's_nearest_in_the_slab_ang": ["F 1.88", "F 1.88", "F 1.88"], "heights_over_the_clean_slab's_highest_atom_but_H_ang": [1.11, 1.11, 1.11], "slab_bonds_parted": {"F–Ti": 9}, "largest_move_of_a_slab_atom_but_H_ang": 2.71, "bader_charge_e": 0.35, "atoms'_Hirshfeld_moments_muB": [0.0, 0.0, 0.0], "moment_of_the_cell_muB": 0.0, "work_function_eV": 5.6, "distance_to_its_periodic_image_ang": 8.3, "atoms_from_its_middle_ang": ["W 0.71 1.23 0.00", "W -1.43 0.00 0.00", "W 0.71 -1.23 0.00"], "nearest_slab_atoms_ang": ["F 1.31 -2.27 1.45", "F -2.62 0.00 1.46", "F 1.31 2.27 1.45", "Ti -0.85 1.47 -2.30", "Ti -0.85 -1.47 -2.30", "Ti 1.70 0.00 -2.30", "Ti -3.35 0.00 -2.29", "Ti 1.68 2.91 -2.30", "Ti 1.68 -2.91 -2.30", "F -1.81 -3.14 -1.12", "F -1.81 3.14 -1.12", "F 3.63 0.00 -1.12"]}}, "lone_adatom": {"binding_against_the_free_atom_eV": {"r²SCAN+rVV10": 0.23, "RPBE": 0.03, "PBEsol": 0.08}, "in_r²SCAN+rVV10": {"each_atom's_nearest_in_the_slab_ang": ["F 3.10, F 3.15"], "heights_over_the_clean_slab's_highest_atom_but_H_ang": [2.73], "largest_move_of_a_slab_atom_but_H_ang": 0.03, "bader_charge_e": 0.13, "atoms'_Hirshfeld_moments_muB": [5.7], "moment_of_the_cell_muB": 6.0, "work_function_eV": 4.22}}, "free_atom's_unpaired_electrons": {"r²SCAN+rVV10": 6.0, "RPBE": 6.0, "PBEsol": 6.0}, "bulk_metal_cohesive_energy_eV": {"r²SCAN+rVV10": 8.35, "RPBE": 7.66, "PBEsol": 9.14}, "clean_slab_in_r²SCAN+rVV10": {"work_function_eV": 4.28}, "other_runs": "Those of the lone adatom, the clean slab and the other references are in this pair's record of two atoms, and each smaller cluster's in its own.", "notes_on_the_results": {"doubts": ["With 1, 2 and 3 W a reacted structure lies lower in r²SCAN+rVV10, so the intact ones that the energies use are only metastable."]}, "run_times": ["relaxations with a learned potential, and not DFT, 4 runs (111 atoms): 1 to 23 s each on one shared H100.", "search for a cluster's structures on the learned potential PET-MAD-S v1.6.0 (111 atoms): 991 s on 8 vCPUs (AMD EPYC).", "search for a cluster's structures on the learned potential PET-OMat-S v1.0.0 (111 atoms): 582 s on 8 vCPUs (Intel Xeon).", "r²SCAN+rVV10 points of a first look at a cluster, in the DFT code, 8 runs (111 atoms): 141 to 614 s each on 16 vCPUs (AMD EPYC, AMD EPYC 9755, Intel Xeon).", "r²SCAN+rVV10 points of a first look at a cluster (first steps chosen on PET-OMat-S v1.0.0, corrected to them), in the DFT code, 4 runs (111 atoms): 145 to 392 s each on 16 vCPUs (AMD EPYC, AMD EPYC 9755, AMD EPYC 9R45, Intel Xeon).", "r²SCAN+rVV10 points of a first look at a cluster (first steps chosen on PET-MAD-S v1.6.0, corrected to them), in the DFT code, 5 runs (111 atoms): 186 to 397 s each on 16 vCPUs (AMD EPYC 9755, Intel Xeon, Intel Xeon 6975P-C).", "r²SCAN+rVV10 points that relax a cluster (first steps chosen on PET-MAD-S v1.6.0, corrected to them), in the DFT code, 3 runs (111 atoms): 174 to 631 s each on 16 vCPUs (AMD EPYC, AMD EPYC 9755, Intel Xeon).", "r²SCAN+rVV10 points that relax a cluster, with the search for lower states (first steps chosen on PET-MAD-S v1.6.0, corrected to them), in the DFT code (111 atoms): 931 s on 32 vCPUs (AMD EPYC).", "r²SCAN+rVV10 points that relax a cluster, with the search for lower states, in the DFT code, 4 runs (111 atoms): 1,173 to 2,641 s each on 32 vCPUs (AMD EPYC 9755, Intel Xeon).", "RPBE points that relax a cluster, with the search for lower states (first steps chosen on PET-MAD-S v1.6.0, corrected to them), in the DFT code (111 atoms): 863 s on 32 vCPUs (Intel Xeon).", "PBEsol points that relax a cluster, with the search for lower states (first steps chosen on PET-MAD-S v1.6.0, corrected to them), in the DFT code (111 atoms): 967 s on 32 vCPUs (Intel Xeon).", "r²SCAN+rVV10 single points of a cluster lifted off its slab, with the search for lower states, in the DFT code, 2 runs (3 atoms): 174 to 195 s each on 8 vCPUs (AMD EPYC 9755, Intel Xeon).", "RPBE points that relax a cluster, with the search for lower states, in the DFT code (111 atoms): 692 s on 32 vCPUs (Intel Xeon).", "PBEsol points that relax a cluster, with the search for lower states, in the DFT code (111 atoms): 1,605 s on 32 vCPUs (Intel Xeon)."]}